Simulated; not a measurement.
{"series": "Thermal ALD from MoCl4 and SiCl4 and then H2", "what_changes": "the film or its face", "about": "These values are gathered from the members' own records, and the series may have further members that aren't given here. A pair of members is compared in the methods that have both. The methods disagree on it if two put it in opposite orders, each by more than any stated margin, and it's otherwise too close to tell if one is within that margin. Signs are counted likewise. A percentage is null where the mean size is within the margin. Agreement between methods doesn't show that they're right.", "quantities": [{"quantity": "the width of the film's window of self-limited growth up to 400 °C, in K (25 for each temperature in it)", "methods_and_checks": ["Our own mean-field simulations of thermal ALD on one face of the film, every 25 °C from 50 to 650 °C, with rate constants from plane-wave DFT: rev-vdW-DF2's structures and vibrations, and each functional's single points. Doses are 10 Pa of the precursor for 2 s and 100 Pa of each co-reactant for 10 s. optB88-vdW is close kin to rev-vdW-DF2, and RPBE has no dispersion, which can give a molecule a false barrier to landing. The model has only the film's own surface and buries free carbon only where a quantity says so, so it can miss the decomposition that ends a real window. It assumes that by-products never return, so that an uphill cycle can run, that a dose of Si or B limits itself, and that just one layer of a compound film can react in a cycle, and mixes freely. It also assumes that H and a co-reactant's own species don't crowd the precursor's, though in DFT's layers they do. Many windows rest on that, so a note gives rev-vdW-DF2's value with shared crowding where it differs. Each cycle has its own list of steps, whose choice can change a carbon-bearing precursor's growth hundreds of times, and decide whether there is any. A full layer can jam, since a step's products need their whole size in it, which can give a false lack of growth. Growth can be very sensitive to those sizes: making one residue 7% smaller cut one cycle's a hundredfold, and giving fragments that differ only in H their own sizes, in place of one, moved some onsets by over 200 K, in several functionals alike. Growth counts as the film's where it's near its composition, the precursor doesn't go on depositing with its residues, and no one foreign solid stays favoured, with over one atom a nm² of its foreign elements on the face, through all the doses (in unlimited growth, the precursor's) of the last cycle, or of most of the last ones where they swing. One usually is after some dose, so a real film may be impure. Growth doesn't count as self-limited where a longer dose of the precursor, or of a co-reactant with Al or Zn, was found to raise the deposit steeply, to several layers. All four functionals put every checked deposition from a halide, a carbonyl or RuO4 too far uphill, by about half of its enthalpy's mean size, so a lack of growth, or etching, may be false even where they agree. This model missed our pass mark against published processes (70% of each outcome right, and temperatures within 50 K, better than guessing their median and 75% in order). So did an earlier version, whose cases guided its changes. It ran at its own doses, on flat faces, and is fitted to no case, but wasn't built blind to any. Growth counted, self-limited or not, at any temperature that the paper tried, unless one foreign solid stayed favoured. The figures are rev-vdW-DF2's. Its new cases are too few for a pass. Of 6 processes that grew the metal, it grew it in 3, but all of those are just old cases with one more dose. In 6 that grew an oxide or a nitride, it grew no metal, but nothing else either. For 7 precursors, its temperatures of decomposition were a mean 219 K from the published ones (42% of the absolute temperature; +162 K with its sign), or 120 K (23%; +40 K) if their carbon can become graphite, against 85 K for guessing their median. Many of the published ones are only upper bounds, and one is disputed. On the old cases, which are no test of the changes, it grew the metal in 19 of the 24 that did (RPBE in 4, and rev-vdW-DF2 in 2 if every adsorbate crowds every other), and wrongly in 3 of the 11 that didn't. It was off by 78 K (16%; +58 K) in 18 lowest reported temperatures of growth, against 47 K for guessing, and by 267 K (50%; +255 K) in 8 of decomposition, or 126 K (24%; +37 K) with graphite, against 86 K. Temperatures outside 50 to 650 °C count as those ends, and without graphite 9 of the 15 precursors didn't decompose below 650 °C. Most of the processes that grew the metal burn the ligands of Ru, Rh or Ir, and none confirms the model's growth from a chloride, or of a silicide or an aluminide. The model also missed our pass mark on published processes for Co, Cu, Ni, Pt, W and four nitrides, with no silicide or aluminide among them. They were listed beforehand, but the model was then changed after runs on closely related cycles, and a few weren't calculated. In rev-vdW-DF2 it grew the metal in 13 of 15 that did (7 if every adsorbate crowds every other, and 4 in RPBE), though two of those were only a Cu precursor's own decomposition. The count stayed at 13 until more of nitrogen's steps were added, which made it 14, but that came after these results had been seen, so the gain is no test. It grew the metal in just 2 of 12 more that had been set aside as poorer tests. It grew a conducting nitride in 2 of 10 that did, and only from 450 °C. Of 28 that gave an oxide, another nitride or nothing, it wrongly grew the conductor in 11 (4 with that crowding), and nothing in 14. With O₂ or O₃ as the only co-reactant, all 12 processes of Co, Cu, Ni and W really gave oxides, but it gave the metal in 7. It was off by a mean 122 K (23% of the absolute temperature; +89 K with its sign) in 11 lowest reported temperatures of growth, most of all on the nitrides, against 79 K for guessing their median. In 11 temperatures of decomposition, many only bounds and none on Cu or Ni, it was off by 264 K (51%; +264 K), or 135 K (26%; +84 K) with graphite, against 66 K. Those figures count as 650 °C the 2 that didn't grow below that, and the 7 that didn't decompose (1 with graphite)."], "members": [{"member": "Mo₃Si(110)", "note": "With shared crowding, 0 K. At 150 °C rev-vdW-DF2 favours solid MoCl2 after MoCl4, by 0.07 eV an atom; and MoCl2 after SiCl4, by 0.03 eV an atom. The model keeps such atoms on top, for another dose to remove, so a real film may be less pure, or that solid. Up to 400 °C the film is etched as MoCl3 in only some functionals (350 to 400 °C in RPBE), so that may be their error. At 350 °C that gas's vapour pressure is about 1e-5 Pa in rev-vdW-DF2, 1e-5 Pa in r²SCAN+rVV10, 1e-6 Pa in optB88-vdW and 1e8 Pa in RPBE. In rev-vdW-DF2 at 150 to 200 °C a dose converts or removes nearly all of the main solid in the one layer within reach, so with a deeper reach it might go on.", "rev-vdW-DF2": 75.0, "optB88-vdW": 25.0, "RPBE": 0.0}, {"member": "Mo₅Si₃(110)", "note": "MoCl3 leaves as fast as its vapour pressure in the model allows at 350 °C in r²SCAN+rVV10; 375 °C in optB88-vdW. That rate is an upper bound, and the pressure can be several powers of ten off, so any etching, onset or end of growth there is unsure.", "rev-vdW-DF2": 0.0, "r²SCAN+rVV10": 0.0, "optB88-vdW": 0.0, "RPBE": 0.0}, {"member": "hexagonal MoSi₂(10-11)", "note": "Near or below the simulated amounts of Cl*, DFT's layers rebuild the face or react, so their saturation is unsure, and a real face may go on reacting.", "rev-vdW-DF2": 0.0, "r²SCAN+rVV10": 0.0, "optB88-vdW": 0.0, "RPBE": 0.0}, {"member": "tetragonal MoSi₂(110)", "rev-vdW-DF2": 0.0, "r²SCAN+rVV10": 0.0, "optB88-vdW": 0.0, "RPBE": 0.0}, {"member": "tetragonal MoSi₂(112)", "note": "Up to 400 °C the film is etched as MoCl3 in only some functionals (375 to 400 °C in RPBE), so that may be their error. At 375 °C that gas's vapour pressure is about 1e-4 Pa in rev-vdW-DF2, 1e-5 Pa in r²SCAN+rVV10, 1e-5 Pa in optB88-vdW and 1e8 Pa in RPBE.", "rev-vdW-DF2": 0.0, "r²SCAN+rVV10": 0.0, "optB88-vdW": 0.0, "RPBE": 0.0}]}]}